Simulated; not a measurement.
{"film": "amorphous Ga–Zn oxide (Ga:Zn = 1:2)", "defect": "an oxygen vacancy", "series": "Oxygen vacancies in amorphous Ga–Zn oxide (Ga:Zn = 1:2), from site to site", "method": "Plane-wave PAW DFT in our DFT code, at the one k-point (¼, ¼, ¼) and at the film's own fixed lattice. r²SCAN found the structures, with the middle of a smooth cutoff at 330 eV in the searches and then at 540 eV. HSE06, DD-PBE0 and HISS are single points at those structures, at 510 eV. DD-PBE0 has 1/ε∞ = 0.302 of exact exchange, by the film's calculated ε∞, and HISS is a double range-separated hybrid. An even number of electrons was relaxed without spin, and then tested for a lower magnetic state in r²SCAN, but in the hybrids only at saddles with a narrow gap. \"HSE06, relaxed\" is no single point, but has each structure converged again in HSE06. At each charge DFT relaxed starting structures about the site, and for a full shell that stayed there a learned potential proposed more. The lowest form at the site was taken, which needn't be the lowest in the cell. Where hops were searched, it then settled, step by step, into any lower minimum that it reaches with its electrons kept, either over less than 0.2 eV or, if that minimum is no hop away, by a way no higher than its lowest hop. Values are for the settled form unless they say otherwise. A vacancy lies at that O site of the perfect film which is left over when all O are matched to those by the least movement, so it can move while trapped electrons stay on some of the same metals. An ionised one often settles at another site, and its main level then includes that move. Annealing, which wasn't done, would let an ionised one find lower sites and the glass close up further about it, and so raise its levels. A hop moves an O or H by over 1.5 Å to another site, or changes what an H is bonded to. It keeps any trapped electrons at every minimum and saddle on its way, and in r²SCAN has a barrier back of at least 0.15 eV. Its barrier is r²SCAN's highest saddle over the start, with no zero-point energy or correction for images. Where it has several, those within 0.1 eV of that one were tested too, and some lower ones, as where its prefactor is large. Its rate adds the waiting time over any of them that lengthens the wait by a quarter or more in some method. An untested one may still be the slowest. A rate is along that one way, and counts no time in any minimum but the start. A hop's end may fall further. A single hop may be undone, so these aren't the activation energies of diffusion. Climbing-image nudged elastic bands (NEBs) ran towards the likeliest neighbouring minima. A saddle was sought at each hump, and any that converged was relaxed down both sides, until saddles, or NEBs with no hump, joined the two ends, or a few rounds had run. The lowest hops found are given, with each sort of end in turn. Rates are from harmonic transition-state theory with quantum modes and no thermal expansion, times Skodje and Truhlar's tunnelling factor for a parabolic barrier. A prefactor is one saddle's rate divided by exp(−barrier/kT), so it includes the zero-point energy, which the barrier leaves out. Every method's rate has r²SCAN's prefactor, in which any other mode within 15 cm⁻¹ of zero counts as 15. The modes are the whole cell's, at the lower cutoff. Structures and charges are r²SCAN's. In, Ga and Zn count as bonded to O within 2.65, 2.35 and 2.5 Å, and to H within 2.45, 2.2 and 2.25. A bond to O is broken or made if it passes that by 0.15 Å on both sides. Coordinates are in Å from the O, the vacant site, the H or the middle of two H.", "film's_making": "The film is modelled by 7 cubic, periodic and stoichiometric cells of 156 atoms, with no surface and no hydrogen of their own. A learned potential cooled each from a melt, at 30 K/ps from 1,900 to 700 K, at no pressure. Most compositions were cooled more slowly, but those like this one then tend to crystallise. 1 more of this film's cells was dropped for beginning to crystallise. r²SCAN relaxed the cells to zero pressure, though a cube keeps a shear stress of about 1 GPa, and aged them: it put a vacancy (neutral, and +2) or a proton at each O, or a hydride beside each metal atom, relaxed, undid that and relaxed again, and kept any form that was over 0.04 eV lower with no O–O or metal–metal bond. A wider search can still find lower ones. A sputtered or ALD film isn't made so, and its structure may differ.", "known_errors": "At 34 sites r²SCAN's search was repeated with twice the effort and another seed. Of their 50 lowest barriers, 37 stayed within 0.05 eV. The rest moved by a median of 24%, and three several-fold, mostly as the defect began in another form. At the full cutoff and with opposite finite differences, 12 hops' r²SCAN prefactors moved by 0.08 of a decade (root mean square; 20%), but the harmonic approximation itself wasn't tested. Converged again in cells eight times as large, in r²SCAN at the lower cutoff, 61 barriers moved by 0.10 eV (root mean square; 12% of their mean), and most where the defect rearranges the film widely. Nine more had saddles whose filled level lay over r²SCAN's conduction edge or within 0.3 eV of it, and at least four of those ionised. Even with their electrons kept at the defect, the nine fell by 25% on average (17% in HSE06 at those structures), and two by over 75%. At the same structures, 31 r²SCAN barriers differed in VASP by 0.05 eV (root mean square; 6%). Against the RPA at the same structures, 36 barriers of defects with H were on average 12% lower in r²SCAN, and 7 to 8% in HSE06 and DD-PBE0, while HISS's scattered by 12%. For 24 of bare vacancies, the root mean square difference was 5% in HSE06 and DD-PBE0, 10% in r²SCAN and 14% in HISS. ", "lab_check": "We found no measured barrier or rate that is known to be this defect's, so these values are unchecked. Models of films' anneals and transistors' drift that were built on like calculations have missed their tests against measurements.", "cell": {"atoms": "Ga24 Zn48 O84", "side_Å": 12.54, "film's_density_g/cm³": 5.14}, "site": "cell 6, site 73 (GaZn2), an O that was chosen at random, apart from its cell's others", "charges": [{"charge": "+2", "start": {"vacant_O_site_in_the_perfect_film": {"its_metals_(and_how_many_O_each_has)": "Ga at 1.82 Å (4 O), Zn at 1.92 Å (4 O), Zn at 1.99 Å (4 O)", "Bader_charge_e": -1.32, "electron's_potential_energy_over_the_mean_at_O_eV": 0.64}}, "search": "10 relaxations at neighbouring places, 14 NEBs and 15 saddles", "hops": [{"hop": "the vacancy moves", "saddles_on_the_way": 2, "film's_change": {"furthest_move": "O by 3.07 Å", "move_over_0.5_Å": "3 O, 4 Zn and 1 Ga", "bonds_broken": "6 Zn–O", "bonds_made": "4 Zn–O"}, "saddle": {"its_unstable_mode_moves_most": "O", "moving_O's_metals": "Ga at 1.78 Å (3 O), Zn at 2.12 Å (4 O), Zn at 2.22 Å (4 O)", "atoms_within_3.5_Å_of_the_moving_O_xyz": "O 0.00 0.00 0.00; Ga -0.88 -1.45 0.54; Zn -0.14 0.77 -1.97; Zn -1.17 1.77 0.63; Zn 2.36 -0.33 -0.94; O -0.98 2.37 -1.23; O -2.42 -1.61 -0.35; O 0.30 2.40 1.68; O 1.75 0.83 -2.29; Zn 0.81 1.03 2.79; O -0.54 -2.63 1.78; O -0.97 -0.42 -3.24", "imaginary_wavenumber_cm⁻¹": 82}, "end": {"metals_about_the_emptied_site": "GaZn3"}, "end_over_the_start_eV": {"r²SCAN": 0.18, "HSE06": 0.13, "DD-PBE0": 0.15, "HISS": 0.13, "HSE06, relaxed": 0.13}, "barrier_eV": {"r²SCAN": 0.76, "HSE06": 0.79, "DD-PBE0": 0.86, "HISS": 0.98, "HSE06, relaxed": 0.79}, "barrier's_range_across_methods": {"eV": 0.22, "percent_of_their_mean": 26}, "zero-point_change_eV": -0.06, "rates": {"100 °C": {"prefactor_THz": 64.0, "log10_of_the_rate_per_second": {"r²SCAN": 3.6, "HSE06": 3.1, "DD-PBE0": 2.2, "HISS": 0.6, "HSE06, relaxed": 3.2}, "range_in_decades": 2.9}, "250 °C": {"prefactor_THz": 51.0, "log10_of_the_rate_per_second": {"r²SCAN": 6.4, "HSE06": 6.1, "DD-PBE0": 5.4, "HISS": 4.3, "HSE06, relaxed": 6.1}, "range_in_decades": 2.1}, "400 °C": {"prefactor_THz": 47.0, "log10_of_the_rate_per_second": {"r²SCAN": 8.0, "HSE06": 7.8, "DD-PBE0": 7.2, "HISS": 6.4, "HSE06, relaxed": 7.8}, "range_in_decades": 1.6}}}, {"hop": "the vacancy moves", "saddles_on_the_way": 2, "film's_change": {"furthest_move": "O by 2.79 Å", "move_over_0.5_Å": "1 O, 2 Zn and 2 Ga", "bonds_broken": "1 Ga–O and 2 Zn–O", "bonds_made": "2 Ga–O and 2 Zn–O"}, "saddle": {"its_unstable_mode_moves_most": "Ga", "moving_O's_metals": "Zn at 1.84 Å (3 O), Zn at 1.88 Å (3 O), Zn at 2.22 Å (5 O)", "atoms_within_3.5_Å_of_the_moving_O_xyz": "O 0.00 0.00 0.00; Zn 1.01 -1.36 0.71; Zn -1.80 -0.33 -0.42; Zn -0.82 1.53 1.38; Ga 1.31 0.59 -2.35; O -2.65 0.93 0.75; O 0.83 2.25 1.91; O 2.33 1.64 -1.25; Zn 1.37 2.82 0.22; O 1.95 -0.65 2.44; O 1.95 -1.07 -2.36; O -0.59 3.26 -0.29; O -0.08 1.61 -2.95; O -2.59 -1.62 -1.46", "imaginary_wavenumber_cm⁻¹": 122}, "end": {"metals_about_the_emptied_site": "GaZn2"}, "end_over_the_start_eV": {"r²SCAN": -1.33, "HSE06": -1.4, "DD-PBE0": -1.41, "HISS": -1.4, "HSE06, relaxed": -1.4}, "barrier_eV": {"r²SCAN": 0.77, "HSE06": 0.83, "DD-PBE0": 0.86, "HISS": 0.93, "HSE06, relaxed": 0.83}, "barrier's_range_across_methods": {"eV": 0.16, "percent_of_their_mean": 19}, "zero-point_change_eV": -0.02, "rates": {"100 °C": {"prefactor_THz": 4.8, "log10_of_the_rate_per_second": {"r²SCAN": 2.3, "HSE06": 1.5, "DD-PBE0": 1.0, "HISS": 0.1, "HSE06, relaxed": 1.5}, "range_in_decades": 2.1}, "250 °C": {"prefactor_THz": 4.6, "log10_of_the_rate_per_second": {"r²SCAN": 5.2, "HSE06": 4.7, "DD-PBE0": 4.3, "HISS": 3.7, "HSE06, relaxed": 4.7}, "range_in_decades": 1.5}, "400 °C": {"prefactor_THz": 4.5, "log10_of_the_rate_per_second": {"r²SCAN": 6.9, "HSE06": 6.4, "DD-PBE0": 6.2, "HISS": 5.7, "HSE06, relaxed": 6.4}, "range_in_decades": 1.2}}}, {"hop": "the vacancy moves", "saddles_on_the_way": 3, "film's_change": {"furthest_move": "O by 2.83 Å", "move_over_0.5_Å": "3 O, 3 Zn and 1 Ga", "bonds_broken": "5 Zn–O", "bonds_made": "4 Zn–O"}, "saddle": {"its_unstable_mode_moves_most": "O", "moving_O's_metals": "Ga at 1.76 Å (3 O), Zn at 2.04 Å (4 O)", "atoms_within_3.5_Å_of_the_moving_O_xyz": "O 0.00 0.00 0.00; Ga -1.71 0.32 -0.24; Zn 0.70 -1.39 1.33; Zn 1.61 1.15 -1.90; Zn -0.39 2.36 1.59; Zn 2.54 0.88 1.18; O 2.56 -0.98 1.06; O -2.26 1.75 0.71; O 1.14 1.53 2.50; O -2.95 -0.31 -1.34; O 2.70 2.04 -0.43; O -0.36 -1.08 3.24; O 2.89 -0.30 -1.93", "imaginary_wavenumber_cm⁻¹": 62}, "end": {"metals_about_the_emptied_site": "GaZn2"}, "end_over_the_start_eV": {"r²SCAN": 0.31, "HSE06": 0.3, "DD-PBE0": 0.3, "HISS": 0.32, "HSE06, relaxed": 0.29}, "barrier_eV": {"r²SCAN": 0.87, "HSE06": 0.91, "DD-PBE0": 0.99, "HISS": 1.11, "HSE06, relaxed": 0.91}, "barrier's_range_across_methods": {"eV": 0.24, "percent_of_their_mean": 25}, "zero-point_change_eV": -0.06, "other_saddles_that_slow_it": [{"over_r²SCAN's_highest_eV": {"r²SCAN": -0.09, "HSE06": -0.06, "DD-PBE0": -0.09, "HISS": -0.15}, "imaginary_wavenumber_cm⁻¹": 72, "zero-point_change_eV": -0.04, "prefactor_THz": {"100 °C": 25.0, "250 °C": 23.0, "400 °C": 22.0}}], "rates": {"100 °C": {"prefactor_THz": 54.0, "log10_of_the_rate_per_second": {"r²SCAN": 1.9, "HSE06": 1.3, "DD-PBE0": 0.4, "HISS": -1.3, "HSE06, relaxed": 1.3}, "range_in_decades": 3.2}, "250 °C": {"prefactor_THz": 42.0, "log10_of_the_rate_per_second": {"r²SCAN": 5.1, "HSE06": 4.7, "DD-PBE0": 4.0, "HISS": 2.9, "HSE06, relaxed": 4.7}, "range_in_decades": 2.3}, "400 °C": {"prefactor_THz": 38.0, "log10_of_the_rate_per_second": {"r²SCAN": 6.9, "HSE06": 6.5, "DD-PBE0": 6.1, "HISS": 5.2, "HSE06, relaxed": 6.6}, "range_in_decades": 1.7}}, "notes": ["Its rates count the other saddle given too, while the barrier and the prefactor beside them are those of r²SCAN's highest alone. A height over it is from single points at both saddles, as the search left them, with spin tested only at a narrow gap. Relaxed HSE06 takes HSE06's."]}]}, {"charge": "0", "start": {"vacant_O_site_in_the_perfect_film": {"its_metals_(and_how_many_O_each_has)": "Ga at 1.82 Å (4 O), Zn at 1.92 Å (4 O), Zn at 1.99 Å (4 O)", "Bader_charge_e": -1.32, "electron's_potential_energy_over_the_mean_at_O_eV": 0.64}, "trapped_electrons": "weren't traced to particular atoms"}, "search": "11 relaxations at neighbouring places, 15 NEBs and 15 saddles", "ionising": "It can give electrons to the conduction band. In r²SCAN the lowest such way found has its top 1.12 eV over the start. That is only an upper bound, and has no rate, since the band lies well over its true edge at this k-point. That way is lower than any hop that was found at this charge, so in r²SCAN it would probably ionise first.", "hops": [{"hop": "the vacancy moves", "saddles_on_the_way": 2, "film's_change": {"furthest_move": "O by 2.90 Å", "move_over_0.5_Å": "2 O and 3 Zn", "bonds_broken": "5 Zn–O", "bonds_made": "1 Ga–O and 3 Zn–O"}, "saddle": {"its_unstable_mode_moves_most": "O", "moving_O's_metals": "Zn at 1.93 Å (3 O), Zn at 1.97 Å (3 O), Zn at 2.03 Å (4 O), Ga at 2.09 Å (4 O)", "atoms_within_3.5_Å_of_the_moving_O_xyz": "O 0.00 0.00 0.00; Zn 0.54 -0.41 -1.81; Zn 1.52 1.17 0.44; Zn -1.04 1.17 1.29; Ga -0.44 -1.72 1.09; O -1.06 -0.49 2.34; O 0.75 1.59 2.22; O 2.34 0.12 -1.76; O -1.82 -2.35 0.08; Zn 2.87 -1.31 -0.46; O -0.62 -1.21 -2.98; Zn 0.72 -0.03 3.24; Zn -1.71 -2.29 -1.81", "imaginary_wavenumber_cm⁻¹": 96}, "end": {"trapped_electrons": {"of_the_highest_filled_level": "Zn with 3 O has 13% (and gains 0.45 e), Zn with 3 O has 11% (and gains 0.41 e), Zn with 3 O has 10% (and gains 0.28 e), Zn with 4 O has 6% (and gains 0.17 e)", "closest_of_those_metals": "Zn–Zn at 2.56 Å, against 2.92 in the perfect film"}, "metals_about_the_emptied_site": "Zn4"}, "end_over_the_start_eV": {"r²SCAN": -0.03, "HSE06": 0.03, "DD-PBE0": 0.07, "HISS": 0.14, "HSE06, relaxed": 0.03}, "barrier_eV": {"r²SCAN": 1.98, "HSE06": 2.26, "DD-PBE0": 2.42, "HISS": 2.61, "HSE06, relaxed": 2.3}, "barrier's_range_across_methods": {"eV": 0.63, "percent_of_their_mean": 27}, "zero-point_change_eV": -0.04, "rates": {"100 °C": {"prefactor_THz": 680.0, "log10_of_the_rate_per_second": {"DD-PBE0": -17.9}}, "250 °C": {"prefactor_THz": 660.0, "log10_of_the_rate_per_second": {"DD-PBE0": -8.5}}, "400 °C": {"prefactor_THz": 650.0, "log10_of_the_rate_per_second": {"DD-PBE0": -3.3}}}, "notes": ["At the saddle, in r²SCAN, HSE06, HISS and relaxed HSE06, the highest filled level lies over the conduction edge or within 0.3 eV of it, so in a larger cell the band may take its electrons.", "At the saddle, the program warns of gap_may_close in relaxed HSE06."]}]}], "note_on_the_runs": "A run of rough relaxations has up to four, with the time of all and the steps of the longest.", "run_times": ["rough r²SCAN relaxations of a search, in our DFT code, 6 runs (155 atoms): 175 to 895 s each on 4 vCPUs (AMD EPYC, Intel Xeon).", "rough r²SCAN bands, with their saddles and descents, in our DFT code, 22 runs (155 atoms): 613 to 2,631 s each on 8 vCPUs (AMD EPYC, Intel Xeon).", "rough r²SCAN bands, with their saddles and descents, in our DFT code, 7 runs (155 atoms): 201 to 3,339 s each on 4 vCPUs (AMD EPYC, Intel Xeon).", "r²SCAN saddle search and single point, in our DFT code, 4 runs (155 atoms): 369 to 1,238 s each on 8 vCPUs (Intel Xeon).", "single points in HSE06, DD-PBE0, HISS, with the search for lower states, in our DFT code, 8 runs (155 atoms): 38 to 107 s each on one H100.", "HSE06 saddle search and single point, in our DFT code, 4 runs (155 atoms): 23 to 31 s each on one H100.", "r²SCAN relaxation and single point, in our DFT code, 5 runs (155 atoms): 180 to 616 s each on 8 vCPUs (Intel Xeon).", "HSE06 relaxation and single point, in our DFT code, 4 runs (155 atoms): 21 to 25 s each on one H100.", "the whole cell's rough r²SCAN force constants, by finite differences, in our DFT code, 7 runs (155 atoms): 145 to 172 s each on one H100.", "single points in r²SCAN, HSE06, DD-PBE0, HISS, with the search for lower states, in our DFT code, 2 runs (155 atoms): 45 to 71 s each on one H100."]}